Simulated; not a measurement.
{"formula": "Ba2SiP2", "space_group": "P2_1/c", "property": "Seebeck coefficient against doping and temperature", "of": {"carriers": "holes"}, "method": {"name": "Boltzmann equation at a constant relaxation time, on HSE06's bands with spin–orbit coupling, as our own script fitted them to its levels and r²SCAN's", "program": "The DFT code and BoltzTraP2 26.3.1", "known_error": "In our tests on 16 doped crystals with gaps under 1 eV in r²SCAN, it missed 66 measured coefficients by 20 μV/K in the median, and nine in ten by under 70. Our checks add no k-points between the lines that a note describes, so a value can occasionally be off by several times what they show, above all where many bands cross near an edge, as in a supercell."}, "notes": ["Each mass is that of one parabolic band with as many holes and the same conductivity or Seebeck coefficient. Those are of the holes alone, and count the undoped crystal's own among them.", "The values without an axis are for grains of all orientations side by side. In so low a symmetry the axes are the conductivity's principal ones, which are found anew at each doping and temperature.", "While one sign of carrier conducts, the coefficient depends on how the relaxation time changes with energy, and not on its length. The second set of values has scattering in proportion to the density of states, which in doped crystals missed measurements by more, nearly always falling short, and sometimes had the wrong sign.", "Doping only moves the Fermi level in the static crystal's bands, which is crude at 10²¹ per cm³. Phonon drag and polarons are left out, and whether the crystal can be so doped or so heated isn't calculated."], "caution": "Some of these results are doubtful; see the notes after them.", "values": {"net_doping_per_cm3": [1e+18, 1e+19, 1e+20, 1e+21], "seebeck_coefficient_microvolt_per_K": {"300 K": [447, 255, 102, 48], "600 K": [559, 365, 188, 79], "900 K": [152, 425, 250, 99]}, "seebeck_coefficient_with_scattering_by_density_of_states_microvolt_per_K": {"300 K": [386, 196, 49, -18], "600 K": [479, 284, 104, -9], "900 K": [92, 334, 156, 12]}, "seebeck_coefficient_by_axis_microvolt_per_K": {"best conducting": {"300 K": [451, 259, 103, 63], "600 K": [554, 358, 179, 102], "900 K": [116, 447, 275, 122]}, "second": {"300 K": [453, 261, 110, 28], "600 K": [578, 385, 207, 50], "900 K": [349, 417, 230, 69]}, "third": {"300 K": [429, 236, 82, 40], "600 K": [532, 338, 164, 60], "900 K": [-82, 386, 223, 76]}}, "conductivity_over_relaxation_time_1e18_per_ohm_m_s": {"300 K": [0.038, 0.38, 3.3, 17], "600 K": [0.031, 0.3, 2.7, 16], "900 K": [0.047, 0.23, 2.1, 14]}, "conductivity_over_relaxation_time_by_axis_1e18_per_ohm_m_s": {"best conducting": {"300 K": [0.051, 0.5, 4.5, 28], "600 K": [0.04, 0.4, 3.6, 26], "900 K": [0.065, 0.31, 2.9, 23]}, "second": {"300 K": [0.04, 0.39, 3.6, 18], "600 K": [0.035, 0.35, 3.3, 16], "900 K": [0.047, 0.28, 2.5, 14]}, "third": {"300 K": [0.025, 0.24, 1.7, 7.1], "600 K": [0.016, 0.16, 1.3, 6.1], "900 K": [0.03, 0.11, 0.95, 5.2]}}, "undoped_seebeck_coefficient_microvolt_per_K": {"600 K": -255, "900 K": -230}, "undoped_seebeck_coefficient_with_scattering_by_density_of_states_microvolt_per_K": {"600 K": -239, "900 K": -235}, "undoped_seebeck_coefficient_by_axis_microvolt_per_K": {"best conducting": {"600 K": -361, "900 K": -273}, "second": {"600 K": 108, "900 K": -407}, "third": {"600 K": -458, "900 K": 35}}, "undoped_conductivity_over_relaxation_time_1e18_per_ohm_m_s": {"600 K": 0.0019, "900 K": 0.048}, "undoped_conductivity_over_relaxation_time_by_axis_1e18_per_ohm_m_s": {"best conducting": {"600 K": 0.0026, "900 K": 0.07}, "second": {"600 K": 0.0016, "900 K": 0.038}, "third": {"600 K": 0.0015, "900 K": 0.036}}, "undoped_carriers_of_each_sign_per_cm3": {"600 K": 2.2e+16, "900 K": 6.6e+17}, "fermi_level_below_the_valence_band_top_eV": {"300 K": [-0.07, 0.0, 0.1, 0.28], "600 K": [-0.2, -0.08, 0.06, 0.26], "900 K": [-0.35, -0.2, -0.01, 0.24]}, "conductivity_mass_in_electron_masses": {"300 K": [0.74, 0.75, 0.86, 1.6], "600 K": [0.92, 0.93, 1.0, 1.8], "900 K": [1.2, 1.2, 1.3, 2.0]}, "seebeck_mass_in_electron_masses": {"300 K": [0.7, 0.71, 0.79, 1.6], "600 K": [0.84, 0.85, 0.93, 1.4], "900 K": [1.0, 1.0, 1.0, 1.2]}, "highest_power_factor_over_relaxation_time_1e10_W_per_m_K2_s": {"300 K": 4.0, "600 K": 11, "900 K": 17}, "doping_at_that_power_factor_per_cm3": {"300 K": 1e+21, "600 K": 5e+20, "900 K": 4e+20}, "seebeck_coefficient_at_that_power_factor_microvolt_per_K": {"300 K": 48, "600 K": 108, "900 K": 154}, "with_a_coefficient_of_at_least_100_microvolt_per_K": {"highest_power_factor_over_relaxation_time_1e10_W_per_m_K2_s": {"300 K": 3.4}, "doping_at_that_power_factor_per_cm3": {"300 K": 7e+19}, "seebeck_coefficient_at_that_power_factor_microvolt_per_K": {"300 K": 122}}, "gap_of_these_bands_eV": 0.8}, "structure": {"cell": {"a": 8.529, "b": 9.501, "c": 7.42, "beta": 106.34}, "sites": [["Ba", "4e", 0.0087, 0.1464, 0.265], ["Ba", "4e", 0.4846, 0.6637, 0.1008], ["Si", "4e", 0.3619, 0.0127, 0.9641], ["P", "4e", 0.2418, 0.5917, 0.6557], ["P", "4e", 0.2467, 0.0941, 0.6794]], "relaxed_in": "r²SCAN+rVV10", "starting_structure": "a guess, made by putting other elements into another crystal's structure, and relaxing or resizing it with learned potentials"}, "ground_state": {"method": "r²SCAN+rVV10", "program": "dft", "energy_above_hull_meV_per_atom": 0, "magnetic_order": "none"}, "notes_on_the_results": {"notes": ["The bands are r²SCAN's, corrected by a fit to HSE06's own levels at 36 k-points. Near the edges the fit misses a point that is left out of it by about 1 meV, on average.", "The bands have a gap of 0.80 eV, against a gap of 0.55 eV in r²SCAN with spin–orbit coupling. HSE06 was made self-consistent on a thin k-mesh, which can widen a narrow gap by about 0.05 eV.", "Within 0.3 eV of their top, the valence bands have maxima at Γ (one valley) and at a point near k = (0.42, 0, −0.13) (2 valleys, 0.23 eV lower). Here k is in the reciprocal axes of the conventional cell. Valleys with a barrier of under 15 meV between them count as one. Where two bands cross, the interpolation can make the crossing look like a valley.", "The sums count the calculated bands' states within 1.2 eV of the band edges, with BoltzTraP2's limit on the Fermi function's argument (fd._FD_XMAX) set to 60. For the second set, our script finds the mean squared velocity at each energy in bins of 0.005 meV, on up to eight randomly shifted k-meshes.", "BoltzTraP2 interpolated the bands from 782 k-points that symmetry leaves distinct, and misses further points near the edges by about 3 meV. The crystal's lattice planes lie up to 9.5 Å apart, so each k-point near a band edge was put on a line of 12 across the zone, at right angles to those planes. As a check, the sums were repeated with lines of half as many, and with a Fourier series that is smoother from one line to the next, each time with other random shifts. That changes the given tables of Seebeck coefficients and conductivities by 4% or less, with a coefficient's size taken as at least 86 μV/K and at most 500.", "The undoped crystal's own electrons and holes change the coefficient by 10 μV/K or more up to 10¹⁹ per cm³ at 900 K, and the second set's often at heavier doping and lower temperature too. Those values hang on the gap, and on giving electrons and holes the same relaxation time.", "The undoped values hang on the gap, and the coefficient above all on the assumption that electrons and holes have the same relaxation time. At 600 K they hold only for a perfect crystal, since a real one's defects can outnumber so few carriers. At 300 K so few carriers cross the gap that they aren't given.", "The highest power factor is sought among the dopings of 10¹⁷ to 10²¹ per cm³ that give the coefficient the carriers' own sign, and leave the Fermi level within 0.5 eV of the gap. At 300 K it is still rising at one of those limits. At 300 K its coefficient is under 100 μV/K in size, so the carriers' own conduction of heat would leave a poor thermoelectric.", "The remaining notes are on the crystal's structure and ground state.", "At its size, the gap in r²SCAN+rVV10 is typically 20 to 40% too narrow, by our tests, and can be under half the real one."]}, "run_times": {"this_property": ["r²SCAN single point (20 atoms, 20 k-points): 15 s on 4 vCPUs (AMD EPYC).", "r²SCAN single point (20 atoms, 72 k-points): 8 s on 16 vCPUs (AMD EPYC).", "r²SCAN single point with band energies, 3 runs (20 atoms, 40 k-points): from 8 s (bands at 11 k-points) to 27 s (bands at 109 k-points) on 16 vCPUs (AMD EPYC), summing to 47 s.", "r²SCAN+SOC single point with band energies, 7 runs (20 atoms, 36 k-points): from 12 s (bands at 5 k-points) to 92 s (bands at 96 k-points) on 16 vCPUs, summing to 6.2 min.", "Gaussian-process model of a hybrid's correction to the bands, 3 runs: 1 to 2 s each on 4 vCPUs (AMD EPYC), summing to 5 s.", "HSE06+SOC single point with band energies, 2 runs (20 atoms, 8 k-points, light settings): 73 s (bands at 12 k-points) and 4.0 min (bands at 18 k-points) on 32 vCPUs.", "r²SCAN+SOC single point with band energies, 5 runs (20 atoms, 36 k-points): from 1.8 min (bands at 92 k-points) to 4.7 min (bands at 93 k-points) on 16 vCPUs (Intel Xeon), summing to 15 min.", "BoltzTraP2, band interpolation and Boltzmann transport, 3 runs (20 atoms, 9 bands): from 7 s (640 irreducible k-points) to 15 s (782 irreducible k-points) on 4 vCPUs, summing to 30 s.", "BoltzTraP2, band interpolation and search for valleys (20 atoms, 9 bands, 326 irreducible k-points): 5 s on 4 vCPUs (AMD EPYC).", "Together these used 8.8 vCPU-hours."]}}